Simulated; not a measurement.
{"reaction": "IrCl(CO)3 + NH3 → IrH(NH2)Cl(CO)3", "what": "Oxidative addition in the gas: the metal inserts into the N–H bond of NH3.", "about": "One reaction of two uncharged molecules in the gas. The first is a precursor for atomic layer or chemical vapour deposition, a fragment of one or the product of its earlier exchanges, and the other a co-reactant, etchant, by-product or radical that it may meet. Such reactions run where doses overlap, and are only analogues of those on a surface. The reaction was listed by rule, so the same pair may react faster in another way, and its molecules may never have been made. Each is taken as a monomer, though some, such as BH3 and many of Al's, dimerise. Formulas show which atoms are joined, and no multiple bonds.", "method": {"program": "PySCF 2.15.1, in Gaussian basis sets with density fitting. Elements beyond Kr have scalar-relativistic core potentials, and lighter ones no relativity.", "search": "The learned potential OrbMol-v2 searched each molecule's shapes, conformers and spins. It sought the path from random guesses with the bonds half made, and by drawing the free molecules together, and followed each saddle down on both sides. Isomers of one complex are taken to interconvert freely.", "structures": "The lowest few forms of each molecule and the lowest path's saddles were relaxed in ωB97X-D3(BJ), in def2-TZVP with def2-SVP on C and H. So were that path's intermediates, and the reactants' complex and the deepest one where the potential binds them by over 34 kJ/mol, in one whole spin. That functional also gave the harmonic vibrations (by finite differences), the dipoles, the Mayer bond orders and the Hirshfeld charges, whose free atoms are spherical, spin-restricted Hartree–Fock ones.", "energies": "Single points on those structures in def2-TZVPD, with no counterpoise correction. ωB97M-V is the main method, and each molecule has the spin that is lowest in it. Open shells are unrestricted, and so is a singlet saddle, pair's complex or molecule with a partly filled d shell, where ωB97X-D3(BJ) finds that lower. Those states were tested for stability only in that functional, from which the others start. The d⁰ molecules of Cr, Ru and Os were tested too, unless a doubt says otherwise, but are taken as open shells only where all four functionals prefer that by 8 kJ/mol or more, since exact exchange favours it. Other singlet molecules are restricted and untested. r²SCAN has no exact exchange, and usually puts barriers too low. Spin–orbit coupling is left out, but for the levels of free O, OH and halogen atoms, which are from separate first-order PBE0 runs in our DFT code.", "CCSD(T)": "On restricted Hartree–Fock orbitals with a frozen core, in def2-TZVPP, plus MP2's change on going to def2-QZVPP. It isn't extrapolated to a complete basis. Transition metals' outer s and p shells, and the d shells of Ga to Br and In to I, are correlated in these valence bases with no counterpoise correction, which overbinds their saddles and complexes (by up to 26 kJ/mol, or 39%, in a few tests in MP2).", "thermal_terms": "Ideal gases at 1 bar, of rigid rotors with unscaled harmonic vibrations, each in one conformer. The entropy of modes under about 100 cm⁻¹ is damped by Grimme's formula. All the methods share these terms.", "rates": "Transition-state theory from the free reactants over each saddle, with Eckart's tunnelling. That is in series with their meeting, as hard spheres 5 Å across, and with the products' parting, by detailed balance with such a meeting (or for a single product, with its falling apart at kT/h). They're forward rates, in the limit of high pressure, with any complex in a steady state. An error of 10 kJ/mol changes one eightfold at 300 °C. The shared entropies' error can be tenfold too, and isn't in the spread."}, "known_errors": ["Against measurements on small molecules, ωB97M-V missed three of our five marks. Its reaction enthalpies are off by 7 kJ/mol on average (8%) in 27 cases with no transition metal, which passed, and by 20 (24%) in 14 with one, which missed. Its 16 rates of abstraction are off threefold on average, which passed. Its 12 other rates are off twentyfold, and their changes between like cases by 106%, which missed. The worst are its only two of transition metals: Ti(NMe2)4 with NH3 is ten million times too slow, for no known reason, and Fe(CO)4 with H2, which changes spin, 20,000 times too fast. Its 20 activation energies are off by 7 kJ/mol (42%), which missed. In that order CCSD(T), which lacks that Ti case, is off by 6%, 16%, elevenfold, eightfold and 21%. Four more cases have no calculated rate. Nearly all the rates are of silanes and germanes, and none is of Mo, W, Ru, Rh or Ir, nor of an exchange between centres, a silylation, an addition to an oxo or a transfer of O.", "In 47 random cases with a rate, most of them small, a separate search from other random starts gave one over ten times higher in 1 (2%), by 300,000 times, and over ten times lower in 2.", "DFT refines only the potential's lowest saddle for a stage, unless that fails. "], "molecules": {"IrCl(CO)3": {"spin": "singlet", "charges_e": ["Ir -0.00"], "dipole_D": 2.78, "symmetry_number": 2}, "NH3": {"spin": "singlet", "reacting_bonds": ["N–H 1.01 Å, order 1.00"], "charges_e": ["N -0.33"], "dipole_D": 1.7, "symmetry_number": 3}, "IrH(NH2)Cl(CO)3": {"spin": "singlet", "reacting_bonds": ["Ir–N 2.06 Å, order 0.82", "Ir–H 1.59 Å, order 0.79"], "charges_e": ["Ir +0.16"], "dipole_D": 4.16, "symmetry_number": 1}}, "the_parted_bond_in_the_product": "N–H 2.56 Å, order 0.00", "reaction_enthalpy_at_298_K_kJ_mol": {"ωB97M-V": 54.4, "PW6B95-D3(BJ)": 73.3, "PBE0-D3(BJ)": 63.0, "r²SCAN-D4": 55.8, "CCSD(T)": 57.0, "range": "18.9 kJ/mol, 31% of their mean size", "signs": "agree"}, "of_which_zero_point_kJ_mol": 3.4, "reaction_entropy_at_298_K_J_mol_K": -146.2, "ωB97M-V_reaction_free_energy_at_1_bar_kJ_mol": {"100 °C": 109.1, "200 °C": 123.7, "300 °C": 138.1, "400 °C": 152.3}, "paths": [{"whole_spin": "singlet", "tries": 256, "path": "The lowest found. A lower one may exist.", "stages": [{"saddle_between": "the reactants' complex and the product, by descents in DFT", "imaginary_mode_cm-1": "1428i", "enthalpy_over_the_free_reactants_at_298_K_kJ_mol": {"ωB97M-V": 166.3, "PW6B95-D3(BJ)": 176.4, "PBE0-D3(BJ)": 160.5, "r²SCAN-D4": 149.2, "CCSD(T)": 166.2, "range": "27.2 kJ/mol, 17% of their mean size", "signs": "agree"}, "of_which_zero_point_kJ_mol": -3.9, "entropy_at_298_K_J_mol_K": -144.9, "parting": ["N–H 1.45 Å, order 0.30"], "forming": ["Ir–N 2.13 Å, order 0.65", "Ir–H 1.65 Å, order 0.61"], "charge_on_the_first_reactants_atoms_e": 0.02, "structure_Å": "Ir 0.00 0.00 0.00; C -1.26 -1.01 -1.02; O -2.00 -1.59 -1.65; C 1.36 -1.37 -0.28; O 2.15 -2.16 -0.40; C -1.29 1.44 0.23; O -2.03 2.27 0.41; Cl -0.37 -0.77 2.31; N 1.55 1.37 0.51; H 1.20 2.06 1.15; H 0.98 1.07 -0.79; H 2.31 0.87 0.95"}], "lowest_complexes_found": [{"what": "the reactants' complex", "enthalpy_over_the_free_reactants_at_298_K_kJ_mol": {"ωB97M-V": -19.8, "PW6B95-D3(BJ)": -14.4, "PBE0-D3(BJ)": -26.1, "r²SCAN-D4": -31.2, "range": "16.8 kJ/mol, 73% of their mean size", "signs": "agree"}, "entropy_at_298_K_J_mol_K": -135.8, "parting": ["N–H 1.02 Å, order 0.96"], "forming": ["Ir–N 2.37 Å, order 0.20", "Ir–H 2.73 Å, order 0.00"], "charge_on_the_first_reactants_atoms_e": -0.2}]}], "rates": {"°C": [100, 200, 300, 400], "log10_rate_constant_cm3_per_molecule_and_s": {"ωB97M-V": [-36.6, -31.8, -28.6, -26.3], "PW6B95-D3(BJ)": [-38.0, -32.9, -29.5, -27.0], "PBE0-D3(BJ)": [-35.8, -31.2, -28.0, -25.8], "r²SCAN-D4": [-34.2, -29.9, -27.0, -24.9], "CCSD(T)": [-36.6, -31.8, -28.6, -26.3], "range": [3.8, 3.0, 2.5, 2.1]}, "ωB97M-V_log10_chance_per_collision": [-27.3, -22.6, -19.4, -17.1], "ωB97M-V_limited_at_300_°C_by": "a saddle", "ωB97M-V_tunnelling_factor_at_the_highest_saddle": [5.3, 2.5, 1.8, 1.5]}, "doubts": ["A single product has to lose its energy in collisions, so at a reactor's low pressure the rate can be far lower, or the product may fall apart in another way."], "run_times": ["search over shapes, conformers and spins, with the learned potential OrbMol-v2, 3 runs (4 to 12 atoms): 12 to 78 s each on 4 vCPUs (AMD EPYC).", "ωB97X-D3(BJ) relaxations and vibrations, and single points in four functionals, in PySCF (8 atoms): 3,676 s on 16 vCPUs (Intel Xeon).", "ωB97X-D3(BJ) relaxations and vibrations, and single points in four functionals, in PySCF (4 atoms): 16 s on 4 vCPUs (AMD EPYC).", "ωB97X-D3(BJ) relaxations and vibrations, and single points in four functionals, in PySCF (12 atoms): 2,488 s on 8 vCPUs (Intel Xeon).", "search for a reaction's path, with the learned potential OrbMol-v2, 3 runs (12 atoms): 183 to 504 s each on 16 vCPUs (AMD EPYC, Intel Xeon).", "ωB97X-D3(BJ) saddle search and vibrations, and single points in four functionals, in PySCF (12 atoms): 1,611 s on 8 vCPUs (AMD EPYC).", "ωB97X-D3(BJ) relaxation of a complex, its vibrations, and single points in four functionals, in PySCF (12 atoms): 1,264 s on 8 vCPUs (AMD EPYC).", "CCSD(T) in a triple-zeta basis, and MP2 in that and a quadruple-zeta one, in PySCF, 2 runs (12 atoms): 2,873 to 3,489 s each on 32 vCPUs (Intel Xeon).", "CCSD(T) in a triple-zeta basis, and MP2 in that and a quadruple-zeta one, in PySCF (8 atoms): 1,254 s on 16 vCPUs (AMD EPYC).", "CCSD(T) in a triple-zeta basis, and MP2 in that and a quadruple-zeta one, in PySCF (4 atoms): 8 s on 4 vCPUs (AMD EPYC)."]}